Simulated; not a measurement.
{"film": "amorphous In–Ga–Zn oxide (In:Ga:Zn = 2:1:1)", "defect": "one added O", "series": "Added O atoms in amorphous In–Ga–Zn oxide (In:Ga:Zn = 2:1:1), from site to site", "method": "Plane-wave PAW DFT in our DFT code, at the one k-point (¼, ¼, ¼) and at the film's own fixed lattice. r²SCAN found the structures, with the middle of a smooth cutoff at 330 eV in the searches and then at 540 eV. HSE06, DD-PBE0 and HISS are single points at those structures, at 510 eV. DD-PBE0 has 1/ε∞ = 0.267 of exact exchange, by the film's calculated ε∞, and HISS is a double range-separated hybrid. An even number of electrons was relaxed without spin, and then tested for a lower magnetic state in r²SCAN, but in the hybrids only at a peroxide's saddles with a narrow gap. \"HSE06, relaxed\" is no single point, but has each structure converged again in HSE06. At each charge DFT relaxed starting structures about the site. Where a first round of those gave a form of the wanted sort, with an even number of electrons, a learned potential proposed more. The lowest form of that sort was taken, which needn't be the lowest in the cell. Where hops were searched, it then settled, step by step, into any lower minimum that it reaches with its charge kept, either over less than 0.2 eV or, if that minimum is no hop away, by a way no higher than its lowest hop. The film wasn't annealed about it. At −2 the added O is an oxide ion like the rest, and is taken to be the one that is left over when all O are matched to the perfect film's sites by the least movement. At 0 two O are bonded, as a peroxide. The first starts lay within about 3.5 Å of the chosen O, and were followed wherever they relaxed to. The charge −1, which has one hole within 4.2 Å of the added O, was searched from their forms. A single hole counts as trapped if two atoms have at least 0.45 of its spin in r²SCAN, by Hirshfeld's moments. r²SCAN tends to spread a hole, and to distort the film too little about it. It may find none where a hybrid would, and the hybrids' single points may bind one too weakly. That, or a missed form, would make the correlation energy U too low. So a hole was also relaxed in HSE06 directly, with the metals pushed back from one O near the defect, and the spin set there. It began from r²SCAN's lowest minimum, or from the form with no hole, and r²SCAN's starts may include its result. In \"HSE06, relaxed\", levels and comparisons between sites take the lower of the two forms, unless that hole went over 4.2 Å away. Where it's over 0.1 eV the lower, those comparisons leave out the other methods' values that involve this charge, as a film's means always do. They leave out those values in every method where HSE06's hole didn't stay at the defect, and r²SCAN's lies over 0.2 eV above one that spread or went elsewhere. A hop moves the defect by over 1.5 Å, or changes which anions are bonded to each other. It keeps its charge all the way, and in r²SCAN has a barrier back of at least 0.15 eV. Ways on which the charge leaves for a band weren't aimed at, and don't count. An oxide ion often moves by pushing on the next, so any O within 3 Å of it may make that move. But where the spare's own place moves no more than 1.5 Å, it's called a rearrangement, and isn't ranked among the ion's hops. A peroxide's paths were searched without spin, so a lower one on which its two holes part would be missed. A hop's barrier is r²SCAN's highest saddle over the start, with no zero-point energy or correction for images. Where it has several, those within 0.1 eV of that one were tested too, and some lower ones, as where its prefactor is large. So was every saddle at which a peroxide's bond is over 1.6 Å long, or shared with a third O, as the hybrids raise those. Its rate adds the waiting time over any of them that lengthens the wait by a quarter or more in some method. An untested one may still be the slowest. A rate is along that one way, and counts no time in any minimum but the start. A hop's end may fall further. A single hop may be undone, so these aren't the activation energies of diffusion. Climbing-image nudged elastic bands (NEBs) ran towards the likeliest neighbouring minima. A saddle was sought at each hump, and any that converged was relaxed down both sides, until saddles, or NEBs with no hump, joined the two ends, or a few rounds had run. The lowest hops found are given, with each sort of end in turn. Rates are from harmonic transition-state theory with quantum modes and no thermal expansion, times Skodje and Truhlar's tunnelling factor for a parabolic barrier. A prefactor is one saddle's rate divided by exp(−barrier/kT), so it includes the zero-point energy, which the barrier leaves out. Every method's rate has r²SCAN's prefactor, in which any other mode within 15 cm⁻¹ of zero counts as 15. The modes are the whole cell's, at the lower cutoff. Structures and charges are r²SCAN's. A way that was still unjoined after a few rounds of NEBs was dropped, unless those put it under every joined hop, in which case more were run. In, Ga and Zn count as bonded to O, F or N within 2.65, 2.35 and 2.5 Å, and to Cl within 0.35 more. Two anions are bonded within 2.1 Å, or 2.3 with Cl. A metal's count of O leaves out an added O₂. Its bond to O is broken or made if it passes that length by 0.15 Å on both sides.", "film's_making": "The film is modelled by 8 cubic, periodic and stoichiometric cells of 171 atoms, with no surface and no hydrogen of their own. A learned potential cooled each from a melt, at 10 K/ps from 1,900 to 700 K, at no pressure. r²SCAN relaxed the cells to zero pressure, though a cube keeps a shear stress of about 1 GPa, and aged them: it put a vacancy (neutral, and +2) or a proton at each O, or a hydride beside each metal atom, relaxed, undid that and relaxed again, and kept any form that was over 0.04 eV lower with no O–O or metal–metal bond. A wider search can still find lower ones. A sputtered or ALD film isn't made so, and its structure may differ.", "known_errors": "At 14 sites of seven such defects in two compositions, r²SCAN's search was repeated with about twice the starts and paths. Two, of F and Cl in an O's place, found lower starts and hadn't ended. Of the others' 14 lowest barriers, eight stayed within 0.05 eV, and six fell, by 3 to 23%, so a lower hop is often missed. Converged again in cells four times as large, in r²SCAN at the lower cutoff, 13 barriers moved by 0.06 eV (root mean square; 4% of their mean), and one of them by about 20%. Another, which moves 26 atoms, didn't converge there. At the same structures, 94 r²SCAN barriers, none of them O₂'s, differed in VASP by 0.05 eV (root mean square; 4% of their mean), and the oxide ion's by 9%. Against the RPA at the same structures, 131 barriers of F, Cl, N₂ and the oxide ion differed by 8% in r²SCAN, 4% in HSE06, 5% in DD-PBE0 and 14% in HISS (root mean squares, over their mean of 1.3 eV). But 31 of a peroxide were on average 5% under the RPA's in r²SCAN, and 28% over it in HSE06, 33% in DD-PBE0 and 55% in HISS. These defects' prefactors weren't tested, and nor was the harmonic approximation.", "lab_check": "We know of no measured barrier or rate that is surely this defect's, so these values are unchecked.", "cell": {"atoms": "In36 Ga18 Zn18 O99", "side_Å": 13.11, "film's_density_g/cm³": 6.1}, "site": "cell 7, site 160, an O that was chosen at random, apart from its cell's others", "charges": [{"charge": "−2", "start": {"it_is": "an oxide ion", "its_anions": [{"atom": "O", "its_metals_(and_how_many_O_each_has)": "In at 2.04 Å (5 O), In at 2.08 Å (5 O), In at 2.15 Å (5 O)", "Bader_charge_e": -1.29}]}, "search": "64 relaxations at neighbouring places, 50 NEBs and 43 saddles, some of which may be the same", "hops": [{"hop": "the spare oxide ion moves on", "the_spare's_place_moves,_whichever_O_takes_it,_by_Å": 5.21, "saddles_on_the_way": 5, "film's_change": {"furthest_move": "O by 2.60 Å", "move_over_0.5_Å": "19 O, 1 Zn, 1 In and 2 Ga", "bonds_broken": "5 In–O, 2 Ga–O and 2 Zn–O", "bonds_made": "7 In–O, 3 Ga–O and 2 Zn–O"}, "saddle": {"its_unstable_mode_moves_most": "Zn", "moving_O's_metals": "In at 2.03 Å (5 O), In at 2.07 Å (6 O), Zn at 2.43 Å (5 O)", "atoms_within_3.5_Å_of_the_moving_O_xyz": "O 0.00 0.00 0.00; In 1.04 1.55 -0.80; In 0.63 -1.90 0.54; Zn -1.91 1.45 0.43; Zn -0.10 -0.85 -2.41; O -0.83 2.36 -1.13; O -0.81 -2.26 -1.42; Ga -2.23 -1.67 -0.30; O -1.38 -2.11 1.24; O 1.74 0.00 -2.44; O -3.00 -0.01 -0.36; O 1.28 2.60 1.10; O 2.44 -2.03 -0.55; O -1.71 1.49 2.43; O 1.57 -1.68 2.46; In 0.24 2.02 2.82", "imaginary_wavenumber_cm⁻¹": 100}, "end": {"it_is": "an oxide ion", "its_anions": [{"atom": "O", "its_metals_(and_how_many_O_each_has)": "Ga at 1.87 Å (4 O), Ga at 1.95 Å (5 O), In at 2.25 Å (6 O)", "Bader_charge_e": -1.33}]}, "end_over_the_start_eV": {"r²SCAN": 0.46, "HSE06": 0.47, "DD-PBE0": 0.48, "HISS": 0.64, "HSE06, relaxed": 0.5}, "barrier_eV": {"r²SCAN": 0.84, "HSE06": 0.95, "DD-PBE0": 0.97, "HISS": 1.2, "HSE06, relaxed": 0.96}, "barrier's_range_across_methods": {"eV": 0.35, "percent_of_their_mean": 36}, "zero-point_change_eV": -0.06, "other_saddles_that_slow_it": [{"over_r²SCAN's_highest_eV": {"r²SCAN": -0.06, "HSE06": -0.12, "DD-PBE0": -0.13, "HISS": -0.15}, "imaginary_wavenumber_cm⁻¹": 104, "zero-point_change_eV": -0.04, "prefactor_THz": {"100 °C": 4.1, "250 °C": 3.4, "400 °C": 3.2}}], "rates": {"100 °C": {"prefactor_THz": 160.0, "log10_of_the_rate_per_second": {"r²SCAN": 1.9, "HSE06": 1.1, "DD-PBE0": 0.8, "HISS": -2.1, "HSE06, relaxed": 1.0}, "range_in_decades": 4.0}, "250 °C": {"prefactor_THz": 130.0, "log10_of_the_rate_per_second": {"r²SCAN": 4.9, "HSE06": 4.4, "DD-PBE0": 4.3, "HISS": 2.2, "HSE06, relaxed": 4.4}, "range_in_decades": 2.7}, "400 °C": {"prefactor_THz": 120.0, "log10_of_the_rate_per_second": {"r²SCAN": 6.6, "HSE06": 6.2, "DD-PBE0": 6.1, "HISS": 4.5, "HSE06, relaxed": 6.2}, "range_in_decades": 2.0}}, "notes": ["Its rates count the other saddle given too, while the barrier and the prefactor beside them are those of r²SCAN's highest alone. A height over it is from single points at both saddles, as the search left them, with spin tested only at a narrow gap. Relaxed HSE06 takes HSE06's.", "Much of the cell rearranges on the way, so its barrier and prefactor may depend strongly on the cell's size."]}, {"hop": "the spare oxide ion moves on", "the_spare's_place_moves,_whichever_O_takes_it,_by_Å": 4.82, "saddles_on_the_way": 5, "film's_change": {"furthest_move": "O by 2.09 Å", "move_over_0.5_Å": "13 O, 3 Zn, 4 In and 2 Ga", "bonds_broken": "7 In–O, 3 Ga–O and 3 Zn–O", "bonds_made": "7 In–O, 2 Ga–O and 5 Zn–O"}, "saddle": {"its_unstable_mode_moves_most": "O", "moving_O's_metals": "Zn at 1.94 Å (3 O), In at 2.02 Å (5 O), In at 2.12 Å (5 O)", "atoms_within_3.5_Å_of_the_moving_O_xyz": "O 0.00 0.00 0.00; Zn 1.86 -0.33 -0.47; In -1.40 -1.25 0.76; In -0.75 1.98 -0.06; O 1.39 2.18 0.23; O -2.07 1.04 1.33; O 1.43 -0.75 -2.25; O -0.83 -2.54 -0.84; In -0.52 -1.34 -2.58; In 1.91 1.10 2.04; O 3.04 -0.50 0.97", "imaginary_wavenumber_cm⁻¹": 107}, "end": {"it_is": "an oxide ion", "its_anions": [{"atom": "O", "its_metals_(and_how_many_O_each_has)": "In at 2.03 Å (5 O), In at 2.12 Å (6 O), In at 2.13 Å (6 O), Zn at 2.31 Å (5 O)", "Bader_charge_e": -1.29}]}, "end_over_the_start_eV": {"r²SCAN": 0.76, "HSE06": 0.62, "DD-PBE0": 0.6, "HISS": 0.56, "HSE06, relaxed": 0.65}, "barrier_eV": {"r²SCAN": 1.2, "HSE06": 1.16, "DD-PBE0": 1.16, "HISS": 1.2, "HSE06, relaxed": 1.19}, "barrier's_range_across_methods": {"eV": 0.04, "percent_of_their_mean": 4}, "zero-point_change_eV": -0.02, "rates": {"100 °C": {"prefactor_THz": 120.0, "log10_of_the_rate_per_second": {"r²SCAN": -2.1, "HSE06": -1.6, "DD-PBE0": -1.6, "HISS": -2.1, "HSE06, relaxed": -2.0}, "range_in_decades": 0.6}, "250 °C": {"prefactor_THz": 130.0, "log10_of_the_rate_per_second": {"r²SCAN": 2.5, "HSE06": 2.9, "DD-PBE0": 2.9, "HISS": 2.5, "HSE06, relaxed": 2.7}, "range_in_decades": 0.4}, "400 °C": {"prefactor_THz": 140.0, "log10_of_the_rate_per_second": {"r²SCAN": 5.1, "HSE06": 5.4, "DD-PBE0": 5.4, "HISS": 5.1, "HSE06, relaxed": 5.2}, "range_in_decades": 0.3}}, "notes": ["Much of the cell rearranges on the way, so its barrier and prefactor may depend strongly on the cell's size."]}], "barriers_of_the_other_hops_that_were_found,_in_r²SCAN_at_the_lower_cutoff_eV": [1.54, 1.79, 2.62]}, {"charge": "0", "start": {"it_is": "a peroxide ion", "bonds": ["O–O at 1.479 Å"], "its_anions": [{"atom": "O", "its_metals_(and_how_many_O_each_has)": "Ga at 2.08 Å (5 O), Ga at 2.09 Å (5 O)", "Bader_charge_e": -0.7}, {"atom": "O", "its_metals_(and_how_many_O_each_has)": "Ga at 1.90 Å (4 O), Ga at 1.95 Å (5 O)", "Bader_charge_e": -0.75}]}, "search": "36 relaxations at neighbouring places, 14 NEBs and 19 saddles, some of which may be the same", "hops": [{"hop": "the O–O bond passes to another pair of O", "saddles_on_the_way": 1, "film's_change": {"furthest_move": "O by 1.62 Å", "move_over_0.5_Å": "4 O, 2 Ga and 1 Zn", "bonds_broken": "1 In–O and 3 Ga–O", "bonds_made": "1 In–O and 3 Ga–O"}, "saddle": {"its_unstable_mode_moves_most": "O", "bonds": ["O–O at 2.079 Å", "O–O at 1.838 Å"], "its_anions": [{"atom": "O", "its_metals_(and_how_many_O_each_has)": "In at 2.10 Å (5 O), In at 2.16 Å (6 O), In at 2.27 Å (5 O)", "Bader_charge_e": -1.09}, {"atom": "O", "its_metals_(and_how_many_O_each_has)": "Ga at 1.97 Å (5 O), Ga at 1.97 Å (4 O)", "Bader_charge_e": -0.73}, {"atom": "O", "its_metals_(and_how_many_O_each_has)": "Ga at 1.89 Å (5 O), Ga at 1.92 Å (5 O)", "Bader_charge_e": -0.95}], "moving_O's_metals": "Ga at 1.97 Å (5 O), Ga at 1.97 Å (4 O)", "atoms_within_3.5_Å_of_the_moving_O_xyz": "O 0.00 0.00 0.00; O 1.73 0.16 0.59; Ga 0.38 1.03 1.63; Ga 0.60 1.11 -1.52; O -2.06 0.07 0.27; O 0.08 2.60 0.82; O 0.67 -0.40 -2.65; O -0.60 0.01 2.81; In -2.18 -1.64 -0.94; Ga 2.18 -1.57 1.24; Ga 1.00 -2.11 -1.94; O -0.82 2.19 -2.07; O 1.94 -2.44 -0.44; In -2.66 1.43 -1.29; O -1.70 -2.65 1.07; In -2.33 -0.95 2.28; O 1.99 2.28 -1.53; O -0.75 -2.77 -1.87", "imaginary_wavenumber_cm⁻¹": 282}, "end": {"it_is": "a peroxide ion", "bonds": ["O–O at 1.514 Å"], "its_anions": [{"atom": "O", "its_metals_(and_how_many_O_each_has)": "Ga at 2.11 Å (5 O), Ga at 2.13 Å (5 O), In at 2.44 Å (6 O)", "Bader_charge_e": -0.74}, {"atom": "O", "its_metals_(and_how_many_O_each_has)": "In at 2.21 Å (6 O), In at 2.22 Å (6 O), In at 2.38 Å (5 O)", "Bader_charge_e": -0.75}]}, "end_over_the_start_eV": {"r²SCAN": 0.34, "HSE06": 0.36, "DD-PBE0": 0.37, "HISS": 0.41, "HSE06, relaxed": 0.34}, "barrier_eV": {"r²SCAN": 1.1, "HSE06": 1.4, "DD-PBE0": 1.45, "HISS": 1.65, "HSE06, relaxed": 1.4}, "barrier's_range_across_methods": {"eV": 0.56, "percent_of_their_mean": 40}, "zero-point_change_eV": -0.02, "rates": {"100 °C": {"prefactor_THz": 57.0, "log10_of_the_rate_per_second": {"r²SCAN": -1.0, "HSE06": -5.2, "DD-PBE0": -5.8, "HISS": -8.6, "HSE06, relaxed": -5.2}, "range_in_decades": 7.5}, "250 °C": {"prefactor_THz": 57.0, "log10_of_the_rate_per_second": {"r²SCAN": 3.2, "HSE06": 0.2, "DD-PBE0": -0.2, "HISS": -2.2, "HSE06, relaxed": 0.3}, "range_in_decades": 5.4}, "400 °C": {"prefactor_THz": 57.0, "log10_of_the_rate_per_second": {"r²SCAN": 5.6, "HSE06": 3.2, "DD-PBE0": 2.9, "HISS": 1.4, "HSE06, relaxed": 3.3}, "range_in_decades": 4.2}}}], "barriers_of_the_other_hops_that_were_found,_in_r²SCAN_at_the_lower_cutoff_eV": [1.27, 1.48, 1.84, 2.08, 2.29], "notes": ["In r²SCAN, HSE06, DD-PBE0, HISS and relaxed HSE06, another charge's lowest form lies under the top of every hop that was found, so it may sooner change its charge in a film that has free electrons. Doing so in place may take more."]}], "note_on_the_runs": "A run of rough relaxations has up to four, with the time of all and the steps of the longest.", "run_times": ["rough r²SCAN relaxations of a search, in our DFT code, 27 runs (172 atoms): 378 to 3,102 s each on 4 vCPUs (AMD EPYC, Intel Xeon).", "rough r²SCAN bands, with their saddles and descents, in our DFT code, 64 runs (172 atoms): 186 to 10,745 s each on 4 vCPUs (AMD EPYC, AMD EPYC 9755, Intel Xeon).", "r²SCAN saddle search and single point, in our DFT code, 3 runs (172 atoms): 448 to 796 s each on 8 vCPUs (AMD EPYC 9755, Intel Xeon).", "single points in HSE06, DD-PBE0, HISS, with the search for lower states, in our DFT code, 6 runs (172 atoms): 41 to 57 s each on one H100.", "HSE06 saddle search and single point, in our DFT code, 3 runs (172 atoms): 30 to 37 s each on one H100.", "r²SCAN relaxation and single point, in our DFT code, 3 runs (172 atoms): 287 to 607 s each on 8 vCPUs (AMD EPYC 9755, Intel Xeon).", "HSE06 relaxation and single point, in our DFT code, 3 runs (172 atoms): 23 to 27 s each on one H100.", "the whole cell's rough r²SCAN force constants, by finite differences, in our DFT code, 6 runs (172 atoms): 178 to 227 s each on one H100.", "single points in r²SCAN, HSE06, DD-PBE0, HISS, with the search for lower states, in our DFT code, 2 runs (172 atoms): 47 to 62 s each on one H100."]}